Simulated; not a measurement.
{"formula": "Cu6TiTaS8", "space_group": "P-4m2", "property": "plasma frequency and Fermi velocity", "method": {"name": "r²SCAN", "program": "The DFT code and BoltzTraP2 26.3.1", "known_error": "In our tests on 28 metals, its plasma frequencies missed the measured ones by 13% in the median and were mostly too high, most of all in the magnets Fe and FeSn, at 1.7 and 2.6 times the measured."}, "notes": ["BoltzTraP2 interpolated the bands from 180 irreducible k-points. The sums over the Fermi surface are at 300 K, without spin–orbit coupling. The plasma frequency is Drude's, unscreened. All electrons are taken to have one mean free path λ, which isn't calculated. Correlations that make electrons heavier are left out."], "structure": {"cell": {"a": 7.747, "c": 5.483}, "sites": [["Cu", "1a", 0, 0, 0], ["Cu", "1b", 0.5, 0.5, 0], ["Cu", "4i", 0.2516, 0.2516, 0.5], ["Ti", "1c", 0.5, 0.5, 0.5], ["Ta", "1d", 0, 0, 0.5], ["S", "4j", 0.2426, 0, 0.2582], ["S", "4k", 0.2617, 0.5, 0.2607]], "relaxed_in": "r²SCAN", "starting_structure": "a guess, made by putting other elements into another crystal's structure, and relaxing or resizing it with learned potentials"}, "values": {"plasma_frequency_eV": 1.53, "rms_fermi_velocity_1e5_m_per_s": 1.73, "resistivity_times_mean_free_path_1e-16_ohm_m2": 39.3, "lowest_plasma_frequency_eV": 1.52, "highest_plasma_frequency_eV": 1.55, "resistivity_times_mean_free_path_along_best_axis_1e-16_ohm_m2": 37.7, "resistivity_times_mean_free_path_along_worst_axis_1e-16_ohm_m2": 40.1}, "ground_state": {"method": "r²SCAN", "program": "dft", "energy_above_hull_meV_per_atom": 12, "magnetic_order": "none"}, "notes_on_the_results": {"notes": ["The plasma frequency is 1.52 eV in the ab plane and 1.55 along c, with a root mean square of 1.53. On their own k-mesh, these sums have 0.62 states per eV and atom at the Fermi level.", "The resistivity times λ is 40.1 × 10⁻¹⁶ Ω m² in the ab plane and 37.7 along c, with a harmonic mean of 39.3.", "The remaining notes are on the crystal's structure and ground state.", "The ground state's Fermi level lies about 0.2 eV below a gap of about 2.1 eV, with 1 hole between them for every 16 atoms."]}, "run_times": {"this_property": ["r²SCAN single point with band energies, 5 runs (16 atoms, 175 k-points): from 14 s (bands at 36 k-points) to 56 s (bands at 320 k-points) on 16 vCPUs (AMD EPYC), summing to 3.0 min.", "BoltzTraP2, band interpolation and Boltzmann transport, 3 runs (16 atoms, 6 bands): from 3 s (36 irreducible k-points) to 4 s (180 irreducible k-points) on 4 vCPUs (AMD EPYC), summing to 11 s.", "Together these used 49 vCPU-minutes."]}}